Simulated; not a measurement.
{"formula": "Fr8CmO6", "space_group": "P-1", "property": "magnetic ground state among collinear orders", "method": {"name": "r²SCAN+rVV10", "program": "dft", "known_error": "On compounds of Ce, Yb and the actinides in our tests, it told rightly whether a magnet has a net moment or is an antiferromagnet in 29 of 41, and gave moments to 30 of 43 that have no magnetic order."}, "notes": ["The moments are spins alone, and a site's is that within a sphere whose radius is about 0.4 of its atom's shortest bond.", "A label such as O3 counts that element's sites, in the structure's order.", "The values with spin–orbit coupling rest on a further run, with no atom moved and the spins started along c. All the others leave it out.", "Nearly all the compounds of Cm and Fr from which the hull is built are copies of like elements' compounds, so a missing competing phase is likelier than usual."], "caution": "Some of these results are doubtful; see the notes after them.", "structure": {"cell": {"a": 7.268, "b": 7.275, "c": 10.545, "alpha": 90.04, "beta": 109.98, "gamma": 119.44}, "sites": [["Fr", "2i", 0.1264, 0.2282, 0.6925], ["Fr", "2i", 0.2076, 0.439, 0.3117], ["Fr", "2i", 0.3293, 0.6701, 0.0003], ["Fr", "2i", 0.4568, 0.8966, 0.6886], ["Cm", "1a", 0, 0, 0], ["O", "2i", 0.108, 0.7958, 0.1561], ["O", "2i", 0.1513, 0.9408, 0.8439], ["O", "2i", 0.3205, 0.2758, 0.1291]], "relaxed_in": "r²SCAN+rVV10", "starting_structure": "a guess, made by putting other elements into another crystal's structure, with its cell estimated from like compounds, by learned potentials and a fit to DFT's volumes"}, "values": {"magnetic_order": "ferromagnetic", "kind_of_order_is_decided_in_this_method": false, "net_moment_μB_per_formula_unit": 6.0, "magnetisation_T": 0.16, "site_moments_μB": {"Cm": 5.6, "O3": -0.16}, "with_spin_orbit": {"sizes_of_spin_moments_μB": {"Cm": 5.36, "O": {"from": 0.0, "to": 0.13}}, "net_spin_moment_μB_per_formula_unit": 5.83}, "without_it_on_the_same_k_points": {"sizes_of_spin_moments_μB": {"Cm": 5.6, "O": {"from": 0.01, "to": 0.16}}, "net_spin_moment_μB_per_formula_unit": 6.0}, "list_of_orders_from_another_structure_or_filling": [{"order": "spins opposed in none of the Cm–Cm pairs at 7.27 Å and all at 10.55 Å", "energy_meV_per_magnetic_atom": 0.0}, {"order": "parallel spins", "energy_meV_per_magnetic_atom": 0}, {"order": "spins opposed in all of the Cm–Cm pairs at 7.27 Å and none at 10.55 Å", "energy_meV_per_magnetic_atom": 0.5}, {"order": "spins opposed in half of the Cm–Cm pairs at 7.27 Å and none at 10.55 Å", "energy_meV_per_magnetic_atom": 0.5}]}, "ground_state": {"method": "r²SCAN+rVV10", "program": "dft", "energy_above_hull_meV_per_atom": 41}, "notes_on_the_results": {"notes": ["By their coarse meshes of k-points, the list's energies can be several meV off.", "The runs in the list of orders had another structure, spin state or filling of the orbitals than the ground state, so their energies don't measure the coupling of its spins.", "The crystal's relaxation began in space group R-3 with 15 atoms in the primitive cell, and didn't keep that symmetry.", "The magnetic order is undecided, since the lowest states are too close to rank with confidence. One of them has opposed spins and no net moment, and the values are for another. The spins lie 7.3 Å or more apart and hardly couple, so they would be paramagnetic at all but the lowest temperatures.", "This is the lowest state found from 15 collinear starts. The list's distances and energies, per Cm, are from rougher runs with fewer k-points, on one structure close to the final one. With the two compared states relaxed and with the full k-points, the best other state lies within 0.1 meV per Cm of it.", "The starting structure's symmetry leaves electrons in a partly filled degenerate level, so strains that split it were tried too, and led to this state.", "Parallel spins gain 181 meV per Cm on leaving the crystal's symmetry, under which the electrons share a degenerate level's orbitals equally. That comes from filling some of those orbitals rather than others, together with the distortion, and mostly from the filling if the atoms hardly move.", "Spin–orbit coupling, which the search of orders leaves out, splits an f shell's levels by itself, so the real crystal may gain nothing by distorting.", "At its size, the gap in r²SCAN+rVV10 is typically 20 to 40% too narrow, by our tests, and can be under half the real one."]}}